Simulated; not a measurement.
{"series": "Reactions at a model of an oxygen vacancy, which is an Si–Si bond (silica, as Si(OH)3(Si(OH)3)), at its Si–Si(OH)3: oxidative addition", "what_changes": "the molecule", "about": "These values are gathered from the members' own records, and the series may have further members that aren't given here. A pair of members is compared in the methods that have both. The methods disagree on it if two put it in opposite orders, each by more than any stated margin, and it's otherwise too close to tell if one is within that margin. Signs are counted likewise. A percentage is null where the mean size is within the margin. Agreement between methods doesn't show that they're right.", "quantities": [{"quantity": "the reaction's enthalpy at 298 K, in kJ/mol", "methods_and_checks": ["Single points in def2-TZVPD in PySCF, on ωB97X-D3(BJ) structures (or in a few cases ωB97X-V's) that the learned potential OrbMol-v2 proposed, with harmonic thermal terms. Each is one reaction of free molecules in the gas, which was listed by rule, and the pair may react faster in another way. Against measurements on small molecules, ωB97M-V missed three of our five marks. Its reaction enthalpies are off by 7 kJ/mol on average (8%) in 27 cases with no transition metal, which passed, and by 20 (24%) in 14 with one, which missed. Its 16 rates of abstraction are off threefold on average, which passed. Its 12 other rates are off twentyfold, and their changes between like cases by 106%, which missed. The worst are its only two of transition metals: Ti(NMe2)4 with NH3 is ten million times too slow, for no known reason, and Fe(CO)4 with H2, which changes spin, 20,000 times too fast. Its 20 activation energies are off by 7 kJ/mol (42%), which missed. In that order CCSD(T), which lacks that Ti case, is off by 6%, 16%, elevenfold, eightfold and 21%. Four more cases have no calculated rate. Nearly all the rates are of silanes and germanes, and none is of Mo, W, Ru, Rh or Ir, nor of an exchange between centres, a silylation, an addition to an oxo or a transfer of O. The second reactant is a small molecule that stands for one site of a surface, and its other groups only cap the bonds that would go on into the solid. It's free in the gas, so it lacks the solid's stiffness, crowding and neighbouring sites, and a cap that bends round and binds can set a value or a trend. Each molecule is taken as a monomer, though some dimerise, as many of Al's do. No site's model was checked against a measurement on a surface. So a small difference between two sites may be chance."], "members": [{"member": "CoCp(CO) + Si(OH)3(Si(OH)3) → Co(Si(OH)3)2Cp(CO) (Cp is cyclopentadienyl, C5H5) (CoCp(CO) as a triplet)", "note": "CoCp(CO) is a fragment of the precursor CoCp(CO)2, and the cost of making it is left out. Its own record has doubts.", "ωB97M-V": -164.4, "PW6B95-D3(BJ)": -148.0, "PBE0-D3(BJ)": -155.2, "r²SCAN-D4": -216.0}, {"member": "Mo(CO)5 + Si(OH)3(Si(OH)3) → Mo(Si(OH)3)2(CO)5", "note": "Mo(CO)5 is a fragment of the precursor Mo(CO)6, and the cost of making it is left out. Its own record has doubts.", "ωB97M-V": -109.6, "PW6B95-D3(BJ)": -89.6, "PBE0-D3(BJ)": -92.2, "r²SCAN-D4": -86.6}, {"member": "Mo(MeCp)(CO)(NO) + Si(OH)3(Si(OH)3) → Mo(Si(OH)3)2(MeCp)(CO)(NO) (MeCp is methylcyclopentadienyl, C6H7)", "note": "Mo(MeCp)(CO)(NO) is a fragment of the precursor Mo(MeCp)(CO)2(NO), and the cost of making it is left out. Its own record has doubts.", "ωB97M-V": -209.5, "PW6B95-D3(BJ)": -198.7, "PBE0-D3(BJ)": -206.6, "r²SCAN-D4": -203.4}, {"member": "Mo(cyclo[CH2CHCHCHCHCHCH])(CO)2 + Si(OH)3(Si(OH)3) → Mo(cyclo[CH2CHCHCHCHCHCH])(Si(OH)3)2(CO)2", "note": "Mo(cyclo[CH2CHCHCHCHCHCH])(CO)2 is a fragment of the precursor Mo(cyclo[CH2CHCHCHCHCHCH])(CO)3, and the cost of making it is left out. Its own record has doubts.", "ωB97M-V": -171.8, "PW6B95-D3(BJ)": -160.9, "PBE0-D3(BJ)": -162.2, "r²SCAN-D4": -154.4}, {"member": "MoCp2 + Si(OH)3(Si(OH)3) → Mo(Si(OH)3)2Cp2 (Cp is cyclopentadienyl, C5H5) (MoCp2 as a triplet)", "note": "MoCp2 is a fragment of the precursor MoH2Cp2, and the cost of making it is left out. Its own record has doubts.", "ωB97M-V": -222.7, "PW6B95-D3(BJ)": -234.3, "PBE0-D3(BJ)": -218.4, "r²SCAN-D4": -211.4}, {"member": "Ru(C2H5)Cp(CO) + Si(OH)3(Si(OH)3) → Ru(Si(OH)3)2(C2H5)Cp(CO) (Cp is cyclopentadienyl, C5H5)", "note": "Ru(C2H5)Cp(CO) is a fragment of the precursor Ru(C2H5)Cp(CO)2, and the cost of making it is left out.", "ωB97M-V": -168.8, "PW6B95-D3(BJ)": -154.7, "PBE0-D3(BJ)": -158.7, "r²SCAN-D4": -161.5}, {"member": "Ru(C6H6) + Si(OH)3(Si(OH)3) → Ru(Si(OH)3)2(C6H6) (C6H6 is benzene, C6H6) (Ru(C6H6) as a triplet)", "note": "Ru(C6H6) is a fragment of the precursor Ru(C6H6)(chd), and the cost of making it is left out. In the product the new group has bent back and binds the metal again (Ru–O 2.26 Å, order 0.40), which lowers its enthalpy and entropy. A surface may not allow that, unless it's by a neighbouring group of the site itself. Its own record has other doubts.", "ωB97M-V": -284.3, "PW6B95-D3(BJ)": -279.4, "PBE0-D3(BJ)": -276.4, "r²SCAN-D4": -303.1}, {"member": "Ru(chd)(CO)2 + Si(OH)3(Si(OH)3) → Ru(Si(OH)3)2(chd)(CO)2 (chd is 1,3-cyclohexadiene, C6H8)", "note": "Ru(chd)(CO)2 is a fragment of the precursor Ru(chd)(CO)3, and the cost of making it is left out. Its own record has doubts.", "ωB97M-V": -197.9, "PW6B95-D3(BJ)": -172.3, "PBE0-D3(BJ)": -179.4, "r²SCAN-D4": -172.4}, {"member": "Ru(cymene) + Si(OH)3(Si(OH)3) → Ru(Si(OH)3)2(cymene) (cymene is p-cymene, C10H14) (Ru(cymene) as a triplet)", "note": "Ru(cymene) is a fragment of the precursor Ru(cymene)(chd), and the cost of making it is left out. In the product the new group has bent back and binds the metal again (Ru–O 2.26 Å, order 0.41), which lowers its enthalpy and entropy. A surface may not allow that, unless it's by a neighbouring group of the site itself. Its own record has other doubts.", "ωB97M-V": -301.1, "PW6B95-D3(BJ)": -296.2, "PBE0-D3(BJ)": -291.8, "r²SCAN-D4": -315.8}, {"member": "Ru(tmm)(CO)2 + Si(OH)3(Si(OH)3) → Ru(Si(OH)3)2(tmm)(CO)2 (tmm is trimethylenemethane, C4H6)", "note": "Ru(tmm)(CO)2 is a fragment of the precursor Ru(tmm)(CO)3, and the cost of making it is left out. Its own record has doubts.", "ωB97M-V": -189.1, "PW6B95-D3(BJ)": -166.7, "PBE0-D3(BJ)": -176.4, "r²SCAN-D4": -172.2}], "agreement": {"margin": 4.0, "all methods": {"on_each_member's_sign": {"agree": 10, "disagree": 0}, "on_each_pair's_order": {"agree": 37, "disagree": 7, "too_close_to_tell": 1}}, "PW6B95-D3(BJ) against ωB97M-V": {"on_each_member's_sign": {"agree": 10, "disagree": 0}, "on_each_pair's_order": {"agree": 44, "disagree": 0, "too_close_to_tell": 1}, "mean_difference": 11.8, "mean_absolute_difference_as_percent_of_the_mean_size": 7.0}, "PBE0-D3(BJ) against ωB97M-V": {"on_each_member's_sign": {"agree": 10, "disagree": 0}, "on_each_pair's_order": {"agree": 42, "disagree": 0, "too_close_to_tell": 3}, "mean_difference": 10.2, "mean_absolute_difference_as_percent_of_the_mean_size": 5.0, "mean_absolute_difference_in_changes_between_members_as_percent_of_their_mean_size": 8.8}, "r²SCAN-D4 against ωB97M-V": {"on_each_member's_sign": {"agree": 10, "disagree": 0}, "on_each_pair's_order": {"agree": 37, "disagree": 6, "too_close_to_tell": 2}, "mean_difference": 2.24, "mean_absolute_difference_as_percent_of_the_mean_size": 9.5, "mean_absolute_difference_in_changes_between_members_as_percent_of_their_mean_size": 40.1}}}, {"quantity": "the enthalpy of the fastest path's highest saddle over the free reactants at 298 K, in kJ/mol", "methods_and_checks": ["Single points in def2-TZVPD in PySCF, on ωB97X-D3(BJ) structures (or in a few cases ωB97X-V's) that the learned potential OrbMol-v2 proposed, with harmonic thermal terms. Each is one reaction of free molecules in the gas, which was listed by rule, and the pair may react faster in another way. Against measurements on small molecules, ωB97M-V missed three of our five marks. Its reaction enthalpies are off by 7 kJ/mol on average (8%) in 27 cases with no transition metal, which passed, and by 20 (24%) in 14 with one, which missed. Its 16 rates of abstraction are off threefold on average, which passed. Its 12 other rates are off twentyfold, and their changes between like cases by 106%, which missed. The worst are its only two of transition metals: Ti(NMe2)4 with NH3 is ten million times too slow, for no known reason, and Fe(CO)4 with H2, which changes spin, 20,000 times too fast. Its 20 activation energies are off by 7 kJ/mol (42%), which missed. In that order CCSD(T), which lacks that Ti case, is off by 6%, 16%, elevenfold, eightfold and 21%. Four more cases have no calculated rate. Nearly all the rates are of silanes and germanes, and none is of Mo, W, Ru, Rh or Ir, nor of an exchange between centres, a silylation, an addition to an oxo or a transfer of O. The second reactant is a small molecule that stands for one site of a surface, and its other groups only cap the bonds that would go on into the solid. It's free in the gas, so it lacks the solid's stiffness, crowding and neighbouring sites, and a cap that bends round and binds can set a value or a trend. Each molecule is taken as a monomer, though some dimerise, as many of Al's do. No site's model was checked against a measurement on a surface. So a small difference between two sites may be chance."]}]}